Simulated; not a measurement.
{"series": "Adsorption of triazole on Si(100)", "what_changes": "how the surface is ended", "about": "These values are gathered from the members' own records, and the series may have further members that aren't given here. A pair of members is compared in the methods that have both. The methods disagree on it if two put it in opposite orders, each by more than any stated margin, and it's otherwise too close to tell if one is within that margin. Signs are counted likewise. A percentage is null where the mean size is within the margin. Agreement between methods doesn't show that they're right.", "quantities": [{"quantity": "adsorption energy, in eV", "methods_and_checks": ["Plane-wave PAW DFT, with one adsorbate in a periodic slab's cell. A learned potential proposed the poses, r²SCAN+rVV10 relaxed the best, and the other functionals took its lowest structure, which they relaxed again on metals and left as it was elsewhere, so another form may be lower in them. Each value is for the lowest structure found in which the adsorbate stays whole, counted from the clean slab and the free adsorbate, and is negative for binding. A member that reacted in every start, or in effect in its lowest structure, is missing. Reactions weren't searched for and no barrier was calculated, so a member with no remark on a lower product may be only metastable too. Members can also differ in their cell, as each one's coverage shows, and unlike surfaces in their slab's thickness and in how fully they're ended."], "members": [{"member": "Si(100)-(2×1), with one Cl on each dimer atom", "note": "0.8 per nm²; no bond to the surface; its class is unchecked against measurements", "r²SCAN+rVV10": -0.28, "rev-vdW-DF2": -0.24, "RPBE-D3": -0.24, "HSE06-D3": -0.28, "ωB97M-V": -0.29}, {"member": "Si(100)-(2×1), with one H on each dimer atom", "note": "0.8 per nm²; no bond to the surface; its class is unchecked against measurements", "r²SCAN+rVV10": -0.28, "rev-vdW-DF2": -0.26, "RPBE-D3": -0.23, "HSE06-D3": -0.3, "ωB97M-V": -0.34}, {"member": "Si(100)-(2×1), with one OH and one H on each dimer, and every OH on the same side of the row", "note": "0.8 per nm²; hydrogen-bonded; counted from a metastable form of the clean slab; its class is unchecked against measurements", "r²SCAN+rVV10": -0.83, "rev-vdW-DF2": -0.84, "RPBE-D3": -0.76, "HSE06-D3": -0.88, "ωB97M-V": -0.81}], "agreement": {"margin": 0.05, "all methods": {"on_each_member's_sign": {"agree": 3, "disagree": 0}, "on_each_pair's_order": {"agree": 2, "disagree": 0, "too_close_to_tell": 1}}, "rev-vdW-DF2 against r²SCAN+rVV10": {"on_each_member's_sign": {"agree": 3, "disagree": 0}, "on_each_pair's_order": {"agree": 2, "disagree": 0, "too_close_to_tell": 1}, "mean_difference": 0.0167, "mean_absolute_difference_as_percent_of_the_mean_size": 5.0, "mean_absolute_difference_in_changes_between_members_as_percent_of_their_mean_size": 9.1}, "RPBE-D3 against r²SCAN+rVV10": {"on_each_member's_sign": {"agree": 3, "disagree": 0}, "on_each_pair's_order": {"agree": 2, "disagree": 0, "too_close_to_tell": 1}, "mean_difference": 0.0533, "mean_absolute_difference_as_percent_of_the_mean_size": 11.5, "mean_absolute_difference_in_changes_between_members_as_percent_of_their_mean_size": 5.5}, "HSE06-D3 against r²SCAN+rVV10": {"on_each_member's_sign": {"agree": 3, "disagree": 0}, "on_each_pair's_order": {"agree": 2, "disagree": 0, "too_close_to_tell": 1}, "mean_difference": -0.0233, "mean_absolute_difference_as_percent_of_the_mean_size": 5.0, "mean_absolute_difference_in_changes_between_members_as_percent_of_their_mean_size": 9.1}, "ωB97M-V against r²SCAN+rVV10": {"on_each_member's_sign": {"agree": 3, "disagree": 0}, "on_each_pair's_order": {"agree": 2, "disagree": 0, "too_close_to_tell": 1}, "mean_difference": -0.0167, "mean_absolute_difference_as_percent_of_the_mean_size": 6.5, "mean_absolute_difference_in_changes_between_members_as_percent_of_their_mean_size": 14.5}}}]}